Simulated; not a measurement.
{"material": "P-31m Ta₂N(10-10) on Pnma Sb₂S₃(100)", "family": "metals on semiconductors and insulators", "design": {"substrate": "Sb2S3", "film": "Ta2N", "fit": 1}, "method": "One abrupt interface between two stoichiometric slabs in vacuum, at 0 K, with the film strained to the substrate. Indices are on the axes of each space group's standard setting. Each crystal was relaxed beforehand in r²SCAN+rVV10 in VASP. The learned potential PET-MAD ranked its faces and endings, and with D3 chose the arrangement, and but for magnetic metals and some other magnets set the film's thinning and inner displacements and each slab's far face, which DFT holds as they are. r²SCAN+rVV10 in our DFT code (PAW, 480 eV, dipole correction) relaxed up to 6 Å on each side of the interface, and the same atoms of each slab alone, for up to three pairs of endings. The values are those of the pair with the highest work of separation less the cost of its two cuts, which is the potential's less what the bare slabs gain in DFT. Band edges are those of the unstrained bulk crystals in HSE06, plus any spin–orbit shift from r²SCAN in VASP, lined up by the atoms' potentials in each slab's middle, and followed to the interface along any field there.", "check_against_measurements": {"summary": "The barriers were compared with published measurements on 249 pairs, whatever face was measured and with a pair's two barriers related by its measured gap, and were 0.45 eV off for electrons and 0.53 for holes (root mean square), with the largest misses on wide gaps. Their differences between two substrates under one metal beat predicting none, though for electrons only narrowly without the gaps of over 5 eV, but those between two metals on one substrate didn't: they were 0.44 eV off against 0.38, though 70% of those measured at 0.2 eV or more had the right sign. The works were compared with those of 62 pairs, mostly from liquid drops on ceramics or glass and then raised by 28% (the median by which the solid metals' calculated surface energies exceed their liquids' measured surface tensions), and were 0.76 J/m² too high on average, most of all on nitrides, SiC and diamond, and their differences were worse than predicting none (1.04 against 0.54 J/m²). The dipole is unchecked. Where two metals' barriers were calculated to differ by 0.65 eV or more, the measured difference was typically a third of that, so a ranking of metals is the calculation's, and may not hold in real contacts. The 25 electron barriers that were calculated at 0.6 eV or less, with 1.5 eV or more for holes, were 0.5 eV too low on average. About a fifth of the library was added after this comparison: most of its magnets, ordered alloys and semimetals, every crystal of over 24 atoms, and those with Pr, Nd or a noble gas. Eleven electron barriers with those metals, seven of them Cr's, were then 0.77 eV off, or 0.43 without Cr on BN, which was 2.2 eV too low. Three more were stopped unfinished.", "properties": {"electron barrier": {"bar": "missed, with an error in a change of substrate of 0.63 eV, against a bar of 0.40 and 1.31 for predicting no change", "least_change_taken_as_resolved": "0.65 eV"}, "hole barrier": {"bar": "missed, with an error in a change of substrate of 0.80 eV, against a bar of 0.40 and 1.71 for predicting no change", "least_change_taken_as_resolved": "0.8 eV"}}, "failed": {"a barrier's change between two metals on one substrate": "an error of 0.44 eV, against a bar of 0.40 and 0.38 for predicting no change", "work of separation": "an error in a change of 1.04 J/m², against a bar of 0.45 and 0.54 for predicting no change"}}, "known_limit": "Against measurements of liquid metals on crystals with a gap, this method's works of separation did worse than predicting no change. They are those of ideal, clean faces, and can be many times the measured ones, above all on diamond, SiC and nitrides.", "warnings": ["Nothing tests how far the two crystals would react in time, or whether this interface could be grown. Other faces, endings or oxygen contents can give very different values."], "caution": "Some of these results are doubtful; see the notes after them.", "substrate": {"formula": "Sb2S3", "space_group": "Pnma", "lattice_lengths_A": [11.443, 3.839, 11.22], "face": "(100)", "cells_in_the_ending": 1, "outer_planes_before_relaxing": "S, SbS at 0.8 Å, SbS at 1.9 Å, SbS at 2.8 Å", "on_the_relaxed_bare_face": "each element's outermost atom lies at a depth of 0.0 Å for S and 0.7 Å for Sb", "hse06_gap_eV": 1.78, "r2scan_rvv10_gap_without_spin_orbit_coupling_eV": 1.47, "spin_orbit_coupling_included": true, "bare_ionisation_energy_eV": 5.79, "bare_electron_affinity_eV": 4.0}, "film": {"formula": "Ta2N", "space_group": "P-31m", "lattice_lengths_A": [5.279, 5.279, 4.923], "face": "(10-10)", "cells_in_the_ending": 1, "outer_planes_before_relaxing": "Ta₂N, Ta₂N at 1.5 Å", "on_the_relaxed_bare_face": "each element's outermost atom lies at a depth of 0.0 Å for N and 0.2 Å for Ta", "note": "The lattice lengths are the unstrained crystal's, and the bare levels the strained film's.", "bare_work_function_eV": 4.27}, "fit": "5 cells of Ta₂N(10-10) on 3 of Sb₂S₃(100), with [1-21-6] along [001], in 129.2 Å² and 255 atoms; the film is strained by +2.6% and −3.1% in the plane and +0.0% along its normal", "values": {"electron_barrier_eV": 1.04, "hole_barrier_eV": 0.74, "work_of_separation_J_per_m2": 2.47, "shortest_distance_across_A": 2.35, "interface_dipole_eV": -0.77}, "standard_errors": {}, "definitions": {"electron_barrier_eV": "The substrate's conduction edge less the Fermi level.", "hole_barrier_eV": "The Fermi level less the substrate's valence edge.", "work_of_separation_J_per_m2": "The energy to part the interface into two relaxed slabs, with the film still strained.", "shortest_distance_across_A": "The shortest distance between an atom of the substrate and one of the film.", "interface_dipole_eV": "How far joining raises the film's levels against the substrate's, from where a common vacuum level puts them."}, "search": ["the learned potential PET-MAD, with D3's dispersion, relaxed 32 placings, and has a work of separation of 2.43 J/m² for this one", "Sb₂S₃ ends, before relaxing and in one cell of its face, in S, SbS at 0.8 Å, SbS at 1.9 Å, SbS at 2.8 Å", "Ta₂N ends, before relaxing and in one cell of its face, in Ta₂N, Ta₂N at 1.5 Å"], "other_endings": [], "bonding": "shortest distance across 2.35 Å (Ta–S, the film's atom first); contacts within 1.17 times their covalent radii and 0.7 Å of both atoms' shortest: Ta–S 10.1 per nm² at 2.35–2.98 Å, Ta–Sb 7.0 per nm² at 2.71–3.32 Å", "structure": {"cell_A": [[0.0, 11.22, 0.0], [-11.517, 0.0, 0.0], [0.0, 0.0, 50.4]], "symbols": "S Sb S S Sb Sb S S Sb S S Sb S S Sb Sb S S Sb S S Sb S S Sb Sb S S Sb S S Sb S S Sb Sb S S Sb S S Sb S S Sb Sb S S Sb S S Sb S S Sb Sb S S Sb S S Sb S S Sb Sb S S Sb S S Sb S S Sb Sb S S Sb S S Sb S S Sb Sb S S Sb S S Sb S S Sb Sb S S Sb S S Sb S S Sb Sb S S Sb S S Sb S S Sb Sb S S Sb S Ta Ta N Ta Ta N Ta Ta N Ta Ta N Ta Ta N Ta Ta N Ta Ta N Ta Ta N Ta Ta N Ta Ta N Ta Ta N Ta Ta N Ta Ta N Ta Ta N Ta Ta N Ta Ta N Ta Ta N Ta Ta N Ta Ta N Ta Ta N Ta Ta N Ta Ta N Ta Ta N Ta Ta N Ta Ta N Ta Ta N Ta Ta N Ta Ta N Ta Ta N Ta Ta N Ta Ta N Ta Ta N Ta Ta N Ta Ta N Ta Ta N Ta Ta N Ta Ta N Ta Ta N Ta Ta N Ta Ta N Ta Ta N Ta Ta N Ta Ta N Ta Ta N Ta Ta N", "substrate_atoms": 120, "positions_from_the_learned_potential_A": [[-6.73, 2.08, 7.16], [-4.81, 0.43, 7.85], [-4.81, 4.95, 7.91], [-6.72, 9.77, 8.98], [-6.73, 3.83, 9.09], [-4.8, 7.6, 9.84], [-4.8, 1.31, 10.12], [-6.72, 6.25, 10.88], [-6.73, 10.8, 11.22], [-4.8, 9.02, 11.89], [-6.72, 3.47, 12.89], [-4.8, 5.22, 13.55], [-4.8, 0.68, 13.82], [-6.72, 6.98, 14.67], [-6.72, 1.95, 14.91], [-4.8, 9.27, 15.57], [-4.8, 4.24, 15.81], [-6.72, 10.54, 16.66], [-6.72, 6.0, 16.93], [-4.8, 7.75, 17.59], [-6.72, 2.14, 18.62], [-4.8, 0.39, 19.27], [-4.8, 4.93, 19.54], [-6.72, 9.85, 20.39], [-6.72, 3.66, 20.63], [-4.8, 7.56, 21.29], [-4.8, 1.37, 21.53], [-6.72, 6.29, 22.38], [-6.72, 10.83, 22.65], [-4.8, 9.08, 23.31], [-6.53, 3.5, 24.28], [-4.74, 5.15, 25.07], [-4.73, 0.52, 25.75], [-6.71, 6.94, 26.16], [-6.69, 2.3, 26.52], [-5.17, 10.48, 27.88], [-4.87, 4.24, 27.36], [-5.42, 1.34, 29.28], [-6.7, 5.75, 28.42], [-4.54, 6.87, 29.28], [-2.89, 2.08, 7.16], [-0.97, 0.43, 7.85], [-0.97, 4.95, 7.91], [-2.88, 9.77, 8.98], [-2.89, 3.83, 9.09], [-0.96, 7.6, 9.84], [-0.96, 1.31, 10.12], [-2.88, 6.25, 10.88], [-2.89, 10.8, 11.22], [-0.97, 9.02, 11.89], [-2.88, 3.47, 12.89], [-0.96, 5.22, 13.55], [-0.96, 0.68, 13.82], [-2.88, 6.98, 14.67], [-2.88, 1.95, 14.91], [-0.96, 9.27, 15.57], [-0.96, 4.24, 15.81], [-2.88, 10.54, 16.66], [-2.88, 6.0, 16.93], [-0.96, 7.75, 17.59], [-2.88, 2.14, 18.62], [-0.96, 0.39, 19.27], [-0.96, 4.93, 19.54], [-2.88, 9.85, 20.39], [-2.88, 3.66, 20.63], [-0.96, 7.56, 21.29], [-0.96, 1.37, 21.53], [-2.88, 6.29, 22.38], [-2.88, 10.83, 22.65], [-0.96, 9.08, 23.31], [-2.97, 3.33, 24.46], [-0.81, 5.31, 25.01], [-0.91, 0.53, 25.54], [-2.3, 6.66, 26.68], [-2.66, 2.01, 26.52], [-0.47, 8.1, 27.32], [-0.54, 3.89, 27.03], [-2.22, 11.08, 29.3], [-2.07, 4.14, 29.33], [-10.78, 6.64, 29.1], [-10.57, 2.08, 7.16], [-8.65, 0.43, 7.85], [-8.65, 4.95, 7.91], [-10.56, 9.77, 8.98], [-10.56, 3.83, 9.09], [-8.64, 7.6, 9.84], [-8.64, 1.31, 10.12], [-10.56, 6.25, 10.88], [-10.57, 10.8, 11.22], [-8.64, 9.02, 11.89], [-10.56, 3.47, 12.89], [-8.64, 5.22, 13.55], [-8.64, 0.68, 13.82], [-10.56, 6.98, 14.67], [-10.56, 1.95, 14.91], [-8.64, 9.27, 15.57], [-8.64, 4.24, 15.81], [-10.56, 10.54, 16.66], [-10.56, 6.0, 16.93], [-8.64, 7.75, 17.59], [-10.56, 2.14, 18.62], [-8.64, 0.39, 19.27], [-8.64, 4.93, 19.54], [-10.56, 9.85, 20.39], [-10.56, 3.66, 20.63], [-8.64, 7.56, 21.29], [-8.64, 1.37, 21.53], [-10.56, 6.29, 22.38], [-10.56, 10.83, 22.65], [-8.64, 9.08, 23.31], [-10.36, 3.38, 24.24], [-8.43, 5.36, 24.98], [-8.31, 0.52, 25.44], [-10.52, 7.04, 25.67], [-10.47, 2.0, 26.28], [-7.99, 9.82, 27.2], [-8.58, 4.18, 27.14], [-8.69, 0.26, 29.06], [-9.55, 3.24, 29.83], [-7.59, 8.14, 29.51], [-2.6, 9.58, 43.1], [-0.57, 6.18, 43.1], [-1.59, 7.87, 43.24], [-2.95, 7.12, 41.71], [-0.22, 8.63, 41.71], [-2.74, 0.02, 41.77], [-0.62, 5.98, 40.19], [-2.56, 9.77, 40.19], [-1.59, 7.88, 40.17], [-0.25, 8.65, 38.65], [-2.93, 7.11, 38.65], [-3.89, 9.0, 38.67], [-0.63, 6.0, 37.13], [-2.55, 9.75, 37.13], [-0.44, 10.12, 37.13], [-2.93, 7.11, 35.61], [-0.25, 8.64, 35.61], [-10.81, 6.75, 35.59], [-2.56, 9.75, 34.09], [-0.62, 5.96, 34.08], [-1.57, 7.86, 34.09], [-2.95, 7.12, 32.6], [-0.24, 8.6, 32.54], [-9.65, 8.99, 32.46], [-0.63, 6.07, 31.03], [-2.58, 9.58, 31.07], [-1.64, 7.82, 31.08], [-7.2, 0.6, 43.1], [-5.18, 8.43, 43.1], [-6.2, 10.12, 43.24], [-7.56, 9.36, 41.71], [-4.83, 10.87, 41.71], [-7.34, 2.27, 41.77], [-5.23, 8.22, 40.19], [-7.17, 0.8, 40.19], [-6.19, 10.12, 40.17], [-4.86, 10.89, 38.65], [-7.53, 9.35, 38.65], [-8.5, 0.02, 38.67], [-5.24, 8.24, 37.13], [-7.16, 0.78, 37.13], [-5.04, 1.15, 37.13], [-7.54, 9.36, 35.62], [-4.86, 10.9, 35.62], [-3.89, 9.0, 35.61], [-7.16, 0.83, 34.08], [-5.22, 8.25, 34.09], [-6.21, 10.14, 34.11], [-7.58, 9.41, 32.59], [-4.85, 10.87, 32.59], [-2.77, 0.01, 32.45], [-5.37, 8.38, 31.04], [-7.15, 0.73, 31.03], [-6.2, 10.18, 31.17], [-0.29, 2.85, 43.1], [-9.78, 10.67, 43.1], [-10.81, 1.14, 43.24], [-0.65, 0.39, 41.71], [-9.43, 1.9, 41.71], [-0.43, 4.51, 41.77], [-9.83, 10.47, 40.19], [-0.26, 3.04, 40.19], [-10.8, 1.14, 40.17], [-9.46, 1.92, 38.65], [-0.62, 0.37, 38.65], [-1.59, 2.27, 38.67], [-9.84, 10.49, 37.13], [-0.25, 3.02, 37.13], [-9.65, 3.39, 37.13], [-0.63, 0.37, 35.61], [-9.46, 1.92, 35.6], [-8.5, 0.03, 35.59], [-0.24, 3.01, 34.08], [-9.84, 10.45, 34.08], [-10.8, 1.12, 34.08], [-0.7, 0.3, 32.61], [-9.43, 1.86, 32.52], [-7.34, 2.3, 32.47], [-9.8, 10.64, 31.1], [-0.35, 2.8, 31.15], [-10.95, 0.99, 31.14], [-4.9, 5.09, 43.1], [-2.87, 1.7, 43.1], [-3.9, 3.39, 43.24], [-5.26, 2.63, 41.71], [-2.52, 4.14, 41.71], [-5.04, 6.76, 41.77], [-2.92, 1.49, 40.19], [-4.86, 5.29, 40.19], [-3.89, 3.39, 40.17], [-2.55, 4.16, 38.65], [-5.23, 2.62, 38.65], [-6.2, 4.51, 38.67], [-2.93, 1.51, 37.13], [-4.85, 5.27, 37.13], [-2.74, 5.63, 37.13], [-5.23, 2.63, 35.62], [-2.55, 4.16, 35.62], [-1.6, 2.26, 35.59], [-4.85, 5.29, 34.08], [-2.94, 1.47, 34.06], [-3.89, 3.38, 34.1], [-5.24, 2.61, 32.63], [-2.54, 4.14, 32.6], [-0.44, 4.48, 32.5], [-3.05, 1.57, 30.96], [-4.74, 5.21, 31.07], [-3.94, 3.38, 31.16], [-9.51, 7.33, 43.1], [-7.48, 3.94, 43.1], [-8.5, 5.63, 43.24], [-9.86, 4.87, 41.71], [-7.13, 6.38, 41.71], [-9.65, 9.0, 41.77], [-7.53, 3.73, 40.19], [-9.47, 7.53, 40.19], [-8.5, 5.63, 40.17], [-7.16, 6.4, 38.65], [-9.84, 4.86, 38.65], [-10.8, 6.76, 38.67], [-7.54, 3.76, 37.13], [-9.46, 7.51, 37.13], [-7.34, 7.88, 37.13], [-9.84, 4.86, 35.6], [-7.16, 6.4, 35.62], [-6.2, 4.51, 35.6], [-9.48, 7.54, 34.07], [-7.55, 3.75, 34.08], [-8.51, 5.65, 34.09], [-9.86, 4.88, 32.52], [-7.08, 6.45, 32.64], [-5.01, 6.81, 32.48], [-7.36, 4.06, 31.18], [-9.46, 7.39, 31.05], [-8.41, 5.74, 31.21]], "relaxed_positions_A": [[-6.73, 2.08, 7.16], [-4.81, 0.43, 7.85], [-4.81, 4.95, 7.91], [-6.72, 9.77, 8.98], [-6.73, 3.83, 9.09], [-4.8, 7.6, 9.84], [-4.8, 1.31, 10.12], [-6.72, 6.25, 10.88], [-6.73, 10.8, 11.22], [-4.8, 9.02, 11.89], [-6.72, 3.47, 12.89], [-4.8, 5.22, 13.55], [-4.8, 0.68, 13.82], [-6.72, 6.98, 14.67], [-6.72, 1.95, 14.91], [-4.8, 9.27, 15.57], [-4.8, 4.24, 15.81], [-6.72, 10.54, 16.66], [-6.72, 6.0, 16.93], [-4.8, 7.75, 17.59], [-6.72, 2.14, 18.62], [-4.8, 0.39, 19.27], [-4.8, 4.93, 19.54], [-6.72, 9.85, 20.39], [-6.72, 3.66, 20.63], [-4.8, 7.56, 21.29], [-4.8, 1.37, 21.53], [-6.72, 6.29, 22.38], [-6.72, 10.83, 22.65], [-4.8, 9.08, 23.31], [-6.59, 3.6, 24.27], [-5.11, 5.52, 25.07], [-4.72, 0.49, 25.72], [-6.91, 7.01, 25.92], [-6.76, 2.41, 26.45], [-5.24, 10.58, 27.85], [-5.02, 4.35, 27.33], [-5.4, 1.4, 29.35], [-6.79, 5.53, 28.66], [-4.65, 6.91, 29.36], [-2.89, 2.08, 7.16], [-0.97, 0.43, 7.85], [-0.97, 4.95, 7.91], [-2.88, 9.77, 8.98], [-2.89, 3.83, 9.09], [-0.96, 7.6, 9.84], [-0.96, 1.31, 10.12], [-2.88, 6.25, 10.88], [-2.89, 10.8, 11.22], [-0.97, 9.02, 11.89], [-2.88, 3.47, 12.89], [-0.96, 5.22, 13.55], [-0.96, 0.68, 13.82], [-2.88, 6.98, 14.67], [-2.88, 1.95, 14.91], [-0.96, 9.27, 15.57], [-0.96, 4.24, 15.81], [-2.88, 10.54, 16.66], [-2.88, 6.0, 16.93], [-0.96, 7.75, 17.59], [-2.88, 2.14, 18.62], [-0.96, 0.39, 19.27], [-0.96, 4.93, 19.54], [-2.88, 9.85, 20.39], [-2.88, 3.66, 20.63], [-0.96, 7.56, 21.29], [-0.96, 1.37, 21.53], [-2.88, 6.29, 22.38], [-2.88, 10.83, 22.65], [-0.96, 9.08, 23.31], [-2.99, 3.42, 24.53], [-1.08, 5.25, 25.04], [-1.02, 0.47, 25.58], [-2.33, 6.87, 26.78], [-2.73, 2.0, 26.48], [-0.34, 8.03, 27.45], [-0.6, 3.99, 27.16], [-2.26, 11.07, 29.37], [-2.02, 4.11, 29.38], [-10.76, 6.44, 29.16], [-10.57, 2.08, 7.16], [-8.65, 0.43, 7.85], [-8.65, 4.95, 7.91], [-10.56, 9.77, 8.98], [-10.56, 3.83, 9.09], [-8.64, 7.6, 9.84], [-8.64, 1.31, 10.12], [-10.56, 6.25, 10.88], [-10.57, 10.8, 11.22], [-8.64, 9.02, 11.89], [-10.56, 3.47, 12.89], [-8.64, 5.22, 13.55], [-8.64, 0.68, 13.82], [-10.56, 6.98, 14.67], [-10.56, 1.95, 14.91], [-8.64, 9.27, 15.57], [-8.64, 4.24, 15.81], [-10.56, 10.54, 16.66], [-10.56, 6.0, 16.93], [-8.64, 7.75, 17.59], [-10.56, 2.14, 18.62], [-8.64, 0.39, 19.27], [-8.64, 4.93, 19.54], [-10.56, 9.85, 20.39], [-10.56, 3.66, 20.63], [-8.64, 7.56, 21.29], [-8.64, 1.37, 21.53], [-10.56, 6.29, 22.38], [-10.56, 10.83, 22.65], [-8.64, 9.08, 23.31], [-10.61, 3.37, 24.24], [-8.67, 5.47, 24.93], [-8.36, 0.59, 25.33], [-10.54, 7.15, 25.61], [-10.65, 2.02, 26.26], [-8.09, 10.13, 27.12], [-8.66, 4.12, 27.05], [-8.76, 0.53, 29.05], [-9.51, 3.18, 29.76], [-8.26, 8.77, 29.93], [-2.57, 9.54, 43.17], [-0.54, 6.15, 43.16], [-1.56, 7.84, 43.31], [-2.92, 7.08, 41.78], [-0.19, 8.59, 41.78], [-2.71, -0.01, 41.84], [-0.59, 5.94, 40.25], [-2.53, 9.74, 40.26], [-1.56, 7.84, 40.24], [-0.22, 8.61, 38.72], [-2.9, 7.07, 38.72], [-3.86, 8.96, 38.74], [-0.6, 5.96, 37.2], [-2.52, 9.72, 37.2], [-0.41, 10.08, 37.2], [-2.9, 7.07, 35.68], [-0.21, 8.61, 35.67], [-10.77, 6.72, 35.66], [-2.52, 9.75, 34.16], [-0.6, 5.93, 34.15], [-1.56, 7.84, 34.18], [-2.9, 7.08, 32.66], [-0.23, 8.61, 32.62], [-9.65, 8.95, 32.55], [-0.65, 6.01, 31.12], [-2.54, 9.58, 31.16], [-1.58, 7.82, 31.18], [-7.17, 0.57, 43.17], [-5.15, 8.39, 43.16], [-6.17, 10.08, 43.31], [-7.53, 9.32, 41.78], [-4.8, 10.84, 41.78], [-7.31, 2.23, 41.84], [-5.2, 8.19, 40.25], [-7.14, 0.76, 40.26], [-6.17, 10.08, 40.24], [-4.83, 10.86, 38.72], [-7.51, 9.31, 38.72], [-8.47, -0.01, 38.74], [-5.21, 8.21, 37.2], [-7.13, 0.74, 37.2], [-5.01, 1.11, 37.2], [-7.52, 9.3, 35.64], [-4.83, 10.86, 35.68], [-3.86, 8.96, 35.67], [-7.12, 0.78, 34.14], [-5.2, 8.22, 34.14], [-6.18, 10.1, 34.15], [-7.53, 9.32, 32.53], [-4.81, 10.9, 32.67], [-2.72, 0.01, 32.51], [-5.16, 8.42, 31.16], [-7.1, 0.7, 31.05], [-6.09, 10.19, 31.21], [-0.26, 2.81, 43.17], [-9.76, 10.64, 43.16], [-10.78, 1.1, 43.31], [-0.62, 0.35, 41.78], [-9.4, 1.86, 41.78], [-0.4, 4.48, 41.84], [-9.81, 10.43, 40.25], [-0.23, 3.0, 40.26], [-10.77, 1.11, 40.24], [-9.44, 1.88, 38.72], [-0.6, 0.34, 38.72], [-1.56, 2.23, 38.74], [-9.81, 10.45, 37.2], [-0.22, 2.98, 37.2], [-9.62, 3.35, 37.2], [-0.6, 0.34, 35.68], [-9.43, 1.87, 35.66], [-8.47, -0.02, 35.65], [-0.22, 2.99, 34.14], [-9.81, 10.42, 34.12], [-10.78, 1.09, 34.15], [-0.6, 0.29, 32.62], [-9.4, 1.86, 32.58], [-7.3, 2.25, 32.52], [-9.71, 10.59, 31.08], [-0.34, 2.79, 31.17], [-10.85, 1.01, 31.22], [-4.87, 5.05, 43.17], [-2.85, 1.66, 43.16], [-3.87, 3.35, 43.31], [-5.23, 2.59, 41.78], [-2.49, 4.1, 41.78], [-5.01, 6.72, 41.84], [-2.9, 1.45, 40.25], [-4.83, 5.25, 40.26], [-3.86, 3.35, 40.24], [-2.53, 4.12, 38.72], [-5.2, 2.58, 38.72], [-6.17, 4.47, 38.74], [-2.9, 1.48, 37.2], [-4.82, 5.23, 37.2], [-2.71, 5.6, 37.2], [-5.21, 2.58, 35.67], [-2.52, 4.12, 35.68], [-1.57, 2.23, 35.66], [-4.82, 5.27, 34.16], [-2.89, 1.46, 34.12], [-3.88, 3.36, 34.18], [-5.21, 2.57, 32.65], [-2.53, 4.13, 32.66], [-0.44, 4.45, 32.56], [-2.95, 1.6, 31.03], [-4.81, 5.19, 31.13], [-3.91, 3.38, 31.25], [-9.48, 7.3, 43.17], [-7.45, 3.9, 43.16], [-8.47, 5.59, 43.31], [-9.83, 4.84, 41.78], [-7.1, 6.35, 41.78], [-9.62, 8.96, 41.84], [-7.5, 3.7, 40.25], [-9.44, 7.49, 40.26], [-8.47, 5.6, 40.24], [-7.13, 6.37, 38.72], [-9.81, 4.82, 38.72], [-10.77, 6.72, 38.74], [-7.51, 3.72, 37.2], [-9.43, 7.47, 37.2], [-7.32, 7.84, 37.2], [-9.81, 4.83, 35.67], [-7.13, 6.35, 35.69], [-6.17, 4.47, 35.66], [-9.41, 7.5, 34.15], [-7.51, 3.7, 34.13], [-8.48, 5.6, 34.16], [-9.85, 4.77, 32.62], [-7.08, 6.41, 32.67], [-4.99, 6.76, 32.55], [-7.34, 3.98, 31.17], [-9.57, 7.29, 31.19], [-8.46, 5.65, 31.3]], "largest_force_eV_per_A": 0.066}, "notes_on_the_results": {"warnings": ["The joined cell has rearranged, moving an atom of Sb in Sb₂S₃ by 3.3 Å, and another search could end elsewhere.", "The crystals have begun to react or mix, and the values include that. These atoms have lost at least half of their shortest bonds to their own crystal, and are bonded to the other: 5 S of Sb₂S₃ (from Sb to Ta) and 2 Sb of Sb₂S₃ (from S to Ta)."]}, "run_times": ["structure search with the learned potential PET-MAD and D3 (255 atoms): 1,538 s on 16 vCPUs (AMD EPYC).", "r²SCAN+rVV10 potentials and edges of a bulk crystal in our DFT code (20 atoms): 6 s on 16 vCPUs (AMD EPYC).", "HSE06 band edges of a bulk crystal in our DFT code (20 atoms): 18 s on 16 vCPUs (AMD EPYC).", "r²SCAN+rVV10 relaxation of a slab in our DFT code, 3 runs (120 to 255 atoms): 160 to 1,855 s each on 16 vCPUs (AMD EPYC, Intel Xeon).", "r²SCAN+rVV10 single point of a slab in our DFT code (255 atoms): 1,355 s on 60 vCPUs (Intel Xeon).", "r²SCAN+rVV10 single point of a slab in our DFT code, 2 runs (120 to 135 atoms): 203 to 244 s each on 16 vCPUs (AMD EPYC)."]}